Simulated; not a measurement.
{"capacitor": "A film of tetragonal (P4₂/nmc) Hf₀.₅Zr₀.₅O₂ (100), 8 cation planes thick, at the polar bulk's lattice, between Ni(001) electrodes", "model": "It's a periodic stack at 0 K, which starts as one domain with abrupt, coherent interfaces, though the search may move their outermost anions. One slab of the electrode joins the film's top to the next image's bottom, which shorts the capacitor. The cell's area is 52.8 Å², each plane has 4 of the film's cations, and the electrodes are strained onto it. The alloy is one ordered arrangement, with the same composition in every layer, so its gap can differ from a random alloy's. Below, the bulk is a crystal that is held at the film's lattice in the plane, and relaxed across it. Unless a change is named, the film starts stoichiometric, with each face ending in half of a plane of O, one for each outermost cation. The face's indices are those of the fluorite's cube, and the fourfold axis lies in the plane, along the polar bulk's long axis. Polarisation is counted from the cubic fluorite's, with every O kept between its two planes of cations.", "method": "Plane-wave PAW DFT in VASP 6.6.1 at 520 eV, with 4 irreducible k-points, Gaussian smearing of 0.15 eV and collinear spin. For each face the learned potential PET-MAD proposed structures, from a basin-hopping search of the registry and the outermost atoms' places, at one orientation of the electrode. Where it found several low ones, they were ranked by three DFT steps each, in a film of 6 cation planes whose middle was held as in the bulk. The whole stack's atoms and its third cell vector were then relaxed in r²SCAN+rVV10, with PET-MAD proposing the steps. Every other method is a single point on that structure. A barrier is the distance from the Fermi level to the film's band edge, extrapolated to its outermost cations along the straight line of the electrostatic potential at its middle's atoms, whose slope is the field. In a polar (001) fluorite that line is fitted with a tail from each face, which falls to 31% a plane, so its field is the one that the middle would have without the faces' distortions. r²SCAN+rVV10's edges are those of a crystal that repeats the film's middle, on a Γ-centred mesh and without spin–orbit coupling. Each other method's edges are those, moved by its difference from r²SCAN+rVV10 in the bulk. r²SCAN+rVV10, PBEsol, LDA and RPBE, whose gaps are too small, are each self-consistent in the whole stack. The values with HSE06's edges keep r²SCAN+rVV10's potential and Fermi level in the stack. The polarisation is the Berry phase of the crystal that repeats the middle, and the displacement field adds the electrons' response to the film's field, by PBEsol's optical permittivity. A layer's offset is null where it lacks a fifth or more of the bulk's anions. A contact is a pair within 1.2 times the sum of its covalent radii, and isn't a bond where anions lie between two metals.", "known_errors": "These ideal interfaces miss our marks against measured ones, which are rough, oxidised and full of defects. Our 52 barriers with HSE06's edges are a mean of 0.6 eV (28%) off, counting three that we couldn't calculate as wholly wrong, and their changes between electrodes 0.47 eV (94%), with 71% of signs right. In GaN the Fermi level always came out too near the valence band, by up to 1.2 eV. In our own tests, HSE06 in the whole stack differed from its edges alone by a mean of 0.15 eV, and by up to 0.7 (25%). An electrode twice as thick moved two stacks' barriers by up to 0.07 eV (3%), and Quantum ESPRESSO matched VASP's PBEsol barriers to a mean of 0.01 eV (under 1%). These energies have no measured values to be checked against. Faces of nearly the same energy can have very different barriers, and the search can miss a lower one. Between HfO₂, Hf₀.₅Zr₀.₅O₂ and ZrO₂ on one electrode, beyond the usual shift between those films, 30% of the barriers differed by over 0.25 eV (14% of their mean), and the worst by 2.5 eV, which can reverse the change on switching. So such a difference may come from the face that was found, and not from the film or electrode.", "numerical_checks": "The relaxation took 6 DFT points, and left a largest force of 0.022 eV/Å. A finer k-mesh moves PBEsol's barriers by up to 0.007 eV (0.2% of its gap), and the voltage across the film from 0.000 to 0.000 V.", "the_film's_bulk": {"lattice": "held at the film's in the plane", "atoms_in_its_cell": 12, "that_cell's_r²SCAN+rVV10_edges_A": [5.245, 5.035, 5.057], "angles_deg": [90.0, 90.0, 90.0], "gaps_eV": {"r²SCAN+rVV10": 4.86, "PBEsol": 4.27, "LDA": 4.22, "RPBE": 4.38, "TASK": 5.58, "HSE06": 6.0}, "the_polar_phase's_r²SCAN+rVV10_polarisation_across_the_film_uC_per_cm2": 54.7, "its_PBEsol_optical_permittivity": 5.22}, "the_electrodes": {"crystal": "fcc Ni", "face": "Ni(001)", "r²SCAN+rVV10_bulk_a_b_c_A": [3.469, 3.469, 3.469], "principal_strains_to_fit_the_film_percent": [0.8, -3.2], "atomic_planes": 6, "atoms_in_its_first_plane": {"Ni": 9}}, "against_the_polar_film": {"about": "Both capacitors have the same atoms and the polar bulk's lattice in the plane, and each has its own lowest interfaces.", "this_film": "It stays tetragonal.", "the_polar_film": "It stays polar, with 108% of the bulk's polarisation across its middle.", "energy_over_the_polar_capacitor_meV_per_formula_unit": {"r²SCAN+rVV10": 80.0, "PBEsol": 80.0, "LDA": 77.0, "RPBE": 77.0, "the_methods_agree_in_sign": "yes", "PBEsol_on_a_finer_k-mesh": 80.0}, "the_same_for_the_bulk_crystals_in_that_plane_meV_per_formula_unit": {"r²SCAN+rVV10": 63.0, "PBEsol": 60.0, "LDA": 57.0, "RPBE": 64.0}, "what_the_two_interfaces_and_the_field_add_to_that_difference_J_per_m2": {"r²SCAN+rVV10": 0.16, "PBEsol": 0.19, "LDA": 0.19, "RPBE": 0.13}}, "the_film": {"outcome": "It stays tetragonal.", "between_the_outermost_cation_planes_A": 17.6, "barriers_at_the_bottom_and_top_eV": {"HSE06's edges on r²SCAN+rVV10's line-up": {"for_electrons": [1.65, 1.65], "for_holes": [4.34, 4.34]}, "r²SCAN+rVV10": {"for_electrons": [1.21, 1.21], "for_holes": [3.64, 3.64]}, "PBEsol": {"for_electrons": [1.05, 1.05], "for_holes": [3.21, 3.21]}, "LDA": {"for_electrons": [1.02, 1.01], "for_holes": [3.19, 3.19]}, "RPBE": {"for_electrons": [1.07, 1.07], "for_holes": [3.3, 3.3]}, "PBEsol_on_a_finer_k-mesh": {"for_electrons": [1.05, 1.05], "for_holes": [3.21, 3.21]}}, "upward_field_in_the_film_MV_per_cm": {"r²SCAN+rVV10": 0.0, "PBEsol": 0.0, "LDA": 0.0, "RPBE": 0.0}, "r²SCAN+rVV10_in_the_middle": {"upward_polarisation_of_its_structure_at_no_field_uC_per_cm2": -0.1, "upward_displacement_field_uC_per_cm2": 0.0, "strain_across_the_film_percent": 0.1}, "r²SCAN+rVV10_cation_planes_from_the_bottom": {"height_A": [0.0, 2.44, 4.99, 7.53, 10.06, 12.6, 15.15, 17.6], "cations'_offset_above_their_layer's_anions_A": [null, -0.01, -0.01, 0.0, 0.0, 0.01, 0.01, null], "that_offset_in_the_bulk_A": [0.0, 0.0, 0.0, 0.0, 0.0, 0.0, 0.0, 0.0], "states_at_the_Fermi_level_per_eV_and_cation": [0.078, 0.0057, 0.0006, 7.8e-05, 7.8e-05, 0.0006, 0.0057, 0.078], "cations'_mean_Bader_charge_e": [2.49, 2.67, 2.67, 2.68, 2.68, 2.67, 2.67, 2.49]}, "r²SCAN+rVV10_interfaces": {"bottom": {"outermost_cations_to_the_electrode's_first_plane_A": 2.58, "that_plane's_buckling_A": 0.26, "outermost_non-metals'_heights_beyond_those_cations_A": {"O": [1.04, 1.04, 1.06, 1.08]}, "contacts_from_the_film_to_the_electrode": [{"pair": "O–Ni", "per_nm2": 15.1, "shortest_and_mean_A": [1.94, 1.99]}, {"pair": "Zr–Ni", "per_nm2": 15.1, "shortest_and_mean_A": [2.71, 3.17]}, {"pair": "Hf–Ni", "per_nm2": 11.4, "shortest_and_mean_A": [2.75, 3.1]}], "Bader_charge_of_the_electrode's_nearer_half_e_per_nm2": 0.97, "outermost_non-metals'_mean_Bader_charges_e": {"O": -1.25}, "mean_moment_in_the_electrode's_first_plane_muB": 0.73, "search": "PET-MAD relaxed 192 structures, and DFT tried 4. In J/m² over the chosen one they had 0.06, 0.00, 0.02, 0.05 in r²SCAN+rVV10, roughly, and -0.04, 0.00, 0.03, 0.03 on PET-MAD."}, "top": {"outermost_cations_to_the_electrode's_first_plane_A": 2.59, "that_plane's_buckling_A": 0.25, "outermost_non-metals'_heights_beyond_those_cations_A": {"O": [1.04, 1.04, 1.06, 1.08]}, "contacts_from_the_film_to_the_electrode": [{"pair": "O–Ni", "per_nm2": 15.1, "shortest_and_mean_A": [1.94, 1.99]}, {"pair": "Zr–Ni", "per_nm2": 15.1, "shortest_and_mean_A": [2.71, 3.17]}, {"pair": "Hf–Ni", "per_nm2": 11.4, "shortest_and_mean_A": [2.75, 3.1]}], "Bader_charge_of_the_electrode's_nearer_half_e_per_nm2": 0.97, "outermost_non-metals'_mean_Bader_charges_e": {"O": -1.25}, "mean_moment_in_the_electrode's_first_plane_muB": 0.74, "search": "PET-MAD relaxed 192 structures, and DFT tried 4. In J/m² over the chosen one they had 0.00, 0.05, 0.03, 0.10 in r²SCAN+rVV10, roughly, and 0.00, 0.02, 0.02, 0.02 on PET-MAD."}}, "r²SCAN+rVV10_structure": {"formula": "O64Zr16Hf16Ni54", "cell_A": [[5.247, 5.035, 0.0], [-5.244, 5.035, 0.0], [0.005, -2.576, 31.61]], "only_these_atoms_are_printed": "those from 0.7 Å inside the outermost cations' planes to 3.7 Å outside", "atoms_x_y_z_A": "Ni -0.84 3.35 -2.70; Ni 0.84 1.71 -2.70; Ni 2.63 3.37 -2.60; Ni 2.62 6.73 -2.60; Ni 0.83 5.13 -2.59; Ni 4.42 4.97 -2.59; Ni -0.86 6.80 -2.52; Ni 0.88 8.35 -2.52; Ni -2.61 5.05 -2.44; O 3.71 6.01 -1.08; O 1.54 4.08 -1.06; O -3.68 6.04 -1.04; O -1.54 4.07 -1.04; Zr -2.48 2.54 -0.04; Zr 2.50 2.54 -0.02; Hf 0.00 0.14 0.02; Hf 0.02 4.93 0.03; Hf 0.02 7.62 17.56; Hf 0.01 2.34 17.57; Zr -2.74 4.98 17.62; Zr 2.76 4.98 17.63; O -3.67 6.52 18.64; O -1.54 8.48 18.64; O 1.55 8.47 18.66; O -1.53 1.50 18.67; Ni -2.61 7.51 20.04; Ni -0.86 5.77 20.12; Ni 0.88 4.22 20.12; Ni -0.81 2.55 20.19; Ni -2.60 4.15 20.19; Ni 0.84 7.43 20.19; Ni 2.63 5.83 20.20; Ni -4.39 5.81 20.29; Ni -0.83 9.20 20.29"}}, "run_times": ["r²SCAN+rVV10 relaxation of the film's bulk crystal in VASP, 2 runs (12 atoms): 623 to 974 s each on 32 vCPUs (AMD EPYC).", "r²SCAN+rVV10, PBEsol, LDA, RPBE, TASK band edges of the film's bulk crystal in VASP, 2 runs (12 atoms): 110 to 172 s each on 32 vCPUs (AMD EPYC).", "HSE06 band edges of the film's bulk crystal in VASP, 2 runs (12 atoms): 2,856 to 3,103 s each on 32 vCPUs (AMD EPYC).", "r²SCAN+rVV10 Berry phases and PBEsol optical permittivity of the film's bulk crystal in VASP (12 atoms): 1,084 s on 32 vCPUs (AMD EPYC).", "r²SCAN+rVV10 relaxation of an electrode's bulk crystal in VASP (4 atoms): 412 s on 16 vCPUs (AMD EPYC).", "search for an interface's structure with the learned potential PET-MAD, 4 runs (102 atoms): 601 to 732 s each on 32 vCPUs (AMD EPYC).", "first relaxation of a capacitor with the learned potential PET-MAD, 16 runs (126 to 150 atoms): 13 to 20 s each on 8 vCPUs (AMD EPYC, Intel Xeon).", "r²SCAN+rVV10 relaxation of a capacitor in VASP, with steps from PET-MAD, 16 runs (126 to 150 atoms): 5,341 to 17,736 s each on 32 vCPUs (AMD EPYC, Intel Xeon).", "r²SCAN+rVV10 single point of a capacitor in VASP, with Bader charges by critic2, 2 runs (150 atoms): 5,060 to 5,646 s each on 32 vCPUs (AMD EPYC, Intel Xeon).", "PBEsol, LDA, RPBE single points of a capacitor in VASP, 2 runs (150 atoms): 8,186 to 9,231 s each on 32 vCPUs (AMD EPYC, Intel Xeon).", "PBEsol single point of a capacitor in VASP, 2 runs (150 atoms): 5,766 to 6,606 s each on 32 vCPUs (AMD EPYC, Intel Xeon).", "single points of a capacitor in VASP, with no result, 2 runs: 5,291 to 6,693 s each on 32 vCPUs (AMD EPYC, Intel Xeon).", "r²SCAN+rVV10 band edges and Berry phase of a crystal that repeats the film's middle in VASP, 2 runs (12 atoms): 101 to 114 s each on 32 vCPUs (AMD EPYC)."]}